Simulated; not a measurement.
{"subject": "Segregation of C to the Σ5 (310)[001] symmetric tilt boundary of Mo (bcc)", "series": ["Guests at the Σ5 (310)[001] symmetric tilt boundary of Mo (bcc), in which the guest changes", "C at the grain boundaries of Mo (bcc), in which the boundary changes", "C at the Σ5 (310)[001] symmetric tilt boundary of bcc metals, in which the host changes"], "method": "Plane-wave PAW r²SCAN, at a cutoff of 450 eV, with no spin–orbit coupling, zero-point energy or entropy. The periodic cell has 130 sites and one guest for every 0.78 nm² of the boundary, 9.3 Å from its images. Its size is fixed, and its second boundary, whose atoms are held, is 13.2 Å away. The learned potential PET-MAD proposed forms at the boundary from 118 starts. r²SCAN relaxed 11 of those forms, mostly the likeliest to be lowest. The perfect crystal, in a cell of 128 sites, was searched likewise. The starts had the guest both on sites and in holes, and an atom that it replaces goes to the perfect crystal. A guest beside a vacancy wasn't tried, and a large one may lie lower there. Relaxations ran to 0.015 eV/Å, looser than the program's default, on 5 k-points with a Gaussian smearing of 0.25 eV. Each energy is a single point on 26 k-points, at a smearing of 0.15 eV, with a search for lower electronic states, extrapolated to no smearing. In those the program solves a few k-points and interpolates to the rest, which isn't its default, and the search's trials take a coarser mesh. The other cells' meshes are about as dense. The other methods are such single points on r²SCAN's lowest structures, scaled to their own volume of Mo: PBEsol (390 eV, lengths × 0.9932) and RPBE (390 eV, lengths × 1.008). Neighbours are an element's atoms up to 1.25 times as far as its nearest. A segregation energy is a form's energy less that of the guest's lowest form in the perfect crystal, so a negative one means that the boundary binds it. Whether the guest would dissolve or precipitate isn't tested.", "known_errors": "In our tests on 14 cases in metals, twice the area moved the lowest segregation energy by 0.04 eV on average (6% of the mean size, and at most 0.20 eV), and the change in the work of separation by 0.05 eV on average (5% of the mean size, and at most 0.39 eV). Harder searches on other potentials found a form over 0.05 eV lower, in the bulk or at the boundary, in none of 40 random cases, and on the faces in 1 of 40.", "lab_check": "This sort missed its lab check, of segregation energies in metals. Differences between guests' enthalpies in one metal were off by 0.43 eV, or 139% of their measured size. The median of three of our higher-energy boundaries stood for a polycrystal. Ours is the lowest site's energy at 0 K, while a measurement is made hot, and averages over many sites.", "clean_boundary": {"method": "r²SCAN", "crystal": "bcc", "sigma": 5, "disorientation_deg": 36.87, "energy_J_m2": 1.835, "excess_volume_A": 0.24, "work_of_separation_J_m2": 4.91, "roomiest_hole_radius_A": 2.19, "roomiest_hole_radius_in_the_bulk_A": 1.76, "repeat_in_coincidence_cells": 1, "found_by": "A search of 1,734 trials on interatomic potentials, ranked by the learned PET-MAD, varied the grains' slide, the boundary's number of atoms and its repeat, at the crystal's composition. r²SCAN relaxed the lowest candidates, and this is the lowest of those that ended soundly, or the simplest that ties with it."}, "in_the_perfect_crystal": [{"form": "interstitial", "r²SCAN": {"nearest_site_of_the_clean_cell_A": 1.58, "guest_to_neighbours_A": {"Mo": [1.94, 1.94, 2.18, 2.18, 2.18, 2.18]}, "guest_Voronoi_volume_A3": 9.2, "largest_move_of_the_host_A": 0.37, "guest_Bader_charge_e": -1.55}}, {"form": "in place of Mo", "r²SCAN": {"site_without_the_guest": {"neighbours": "14 Mo at a mean 2.91 Å", "Voronoi_volume_A3": 15.6}, "guest_off_that_site_A": 1.31, "guest_to_neighbours_A": {"Mo": [2.12, 2.12, 2.12, 2.12, 2.12]}, "guest_Voronoi_volume_A3": 13.0, "largest_move_of_the_host_A": 0.28, "guest_Bader_charge_e": -1.35, "above_the_lowest_eV": 1.39}}], "at_the_boundary": [{"form": "interstitial, on the plane", "such_places_per_nm2": 6.37, "r²SCAN": {"nearest_site_of_the_clean_cell_A": 2.13, "guest_to_neighbours_A": {"Mo": [2.2, 2.2, 2.2, 2.2, 2.3, 2.3, 2.57, 2.58]}, "guest_Voronoi_volume_A3": 10.3, "largest_move_of_the_host_A": 0.14, "guest_Bader_charge_e": -1.51, "segregation_energy_eV": -2.31}}, {"form": "interstitial, 0.9 Å from the plane", "such_places_per_nm2": 12.74, "r²SCAN": {"nearest_site_of_the_clean_cell_A": 1.5, "guest_to_neighbours_A": {"Mo": [2.05, 2.07, 2.23, 2.27, 2.31, 2.33, 2.52]}, "guest_Voronoi_volume_A3": 10.3, "largest_move_of_the_host_A": 0.57, "guest_Bader_charge_e": -1.48, "segregation_energy_eV": -1.31}}, {"form": "interstitial, on the plane", "such_places_per_nm2": 6.37, "r²SCAN": {"nearest_site_of_the_clean_cell_A": 1.58, "guest_to_neighbours_A": {"Mo": [1.99, 1.99, 2.25, 2.25, 2.32, 2.32]}, "guest_Voronoi_volume_A3": 11.0, "largest_move_of_the_host_A": 0.43, "guest_Bader_charge_e": -1.43, "segregation_energy_eV": -1.2}}, {"form": "interstitial, 1.0 Å from the plane", "such_places_per_nm2": 12.74, "r²SCAN": {"nearest_site_of_the_clean_cell_A": 1.54, "guest_to_neighbours_A": {"Mo": [1.99, 2.0, 2.22, 2.26, 2.27, 2.31]}, "guest_Voronoi_volume_A3": 11.0, "largest_move_of_the_host_A": 0.51, "guest_Bader_charge_e": -1.44, "segregation_energy_eV": -0.83}}, {"form": "interstitial, 3.5 Å from the plane", "such_places_per_nm2": 12.74, "r²SCAN": {"nearest_site_of_the_clean_cell_A": 1.39, "guest_to_neighbours_A": {"Mo": [1.98, 2.01, 2.16, 2.17, 2.17, 2.18]}, "guest_Voronoi_volume_A3": 9.4, "largest_move_of_the_host_A": 0.59, "guest_Bader_charge_e": -1.55, "segregation_energy_eV": -0.7}}, {"form": "interstitial, 2.0 Å from the plane", "such_places_per_nm2": 12.74, "r²SCAN": {"nearest_site_of_the_clean_cell_A": 1.58, "guest_to_neighbours_A": {"Mo": [1.95, 1.96, 2.14, 2.21, 2.22, 2.28]}, "guest_Voronoi_volume_A3": 9.6, "largest_move_of_the_host_A": 0.39, "guest_Bader_charge_e": -1.56, "segregation_energy_eV": -0.57}}, {"form": "interstitial, 2.5 Å from the plane", "such_places_per_nm2": 12.74, "r²SCAN": {"nearest_site_of_the_clean_cell_A": 1.35, "guest_to_neighbours_A": {"Mo": [2.02, 2.03, 2.14, 2.16, 2.18, 2.25]}, "guest_Voronoi_volume_A3": 10.0, "largest_move_of_the_host_A": 0.92, "guest_Bader_charge_e": -1.52, "segregation_energy_eV": -0.52}}, {"form": "interstitial, 2.6 Å from the plane", "such_places_per_nm2": 12.74, "r²SCAN": {"nearest_site_of_the_clean_cell_A": 1.53, "guest_to_neighbours_A": {"Mo": [1.95, 1.97, 2.14, 2.15, 2.16, 2.22]}, "guest_Voronoi_volume_A3": 9.2, "largest_move_of_the_host_A": 0.42, "guest_Bader_charge_e": -1.57, "segregation_energy_eV": -0.5}}], "lowest_form": {"segregation_energy_eV": {"r²SCAN": -2.31, "PBEsol": -2.36, "RPBE": -2.08}, "agreement": "The methods agree on the sign. In r²SCAN, PBEsol and RPBE the boundary binds the guest. They span 0.28 eV, or 12% of the largest."}, "cohesion": {"method": "The cell is parted at the weakest cut that was found for the clean boundary (others may be as weak) by 13 Å of vacuum, with a dipole correction, and relaxed. The change in the work of separation is the guest's energy on the faces less that in its lowest form at the boundary (Rice and Wang's measure), so a positive one strengthens it and a negative one embrittles it. This is ideal brittle parting, with no plasticity, and it matters only as far as the guest gathers there. r²SCAN relaxed 4 of the potential's forms on the faces.", "lab_check": "This sort passed its lab check, of the sign of a guest's effect on cohesion in metals. Most of those measurements are loose, and the size of the change is unchecked.", "with_the_guest_in_its_lowest_form_on_or_just_under_either_face": {"form": "added, 0.2 Å beyond the outermost plane of a face", "r²SCAN": {"guest_to_neighbours_A": {"Mo": [2.14, 2.14, 2.19, 2.19, 2.21]}, "largest_move_of_the_host_A": 0.33, "guest_Bader_charge_e": -1.43, "change_in_work_function_eV": 0.06, "segregation_energy_eV": -2.58}, "change_in_work_of_separation_eV_per_guest": {"r²SCAN": -0.26, "PBEsol": -0.11, "RPBE": -0.26}, "at_this_coverage": {"r²SCAN": {"J_m2": -0.05, "percent_of_the_clean_work": -1.1}}, "agreement": "The methods agree on the sign. In r²SCAN, PBEsol and RPBE it lowers the work of separation of the boundary. They span 0.15 eV, or 58% of the largest."}, "with_the_guest_left_where_that_cut_finds_it": "the same form"}, "structure": {"about": "The lowest form at the boundary, relaxed in r²SCAN, in Å, from the guest outwards. The boundary is normal to z.", "cell": [[7.877, 4.982, 0.0], [-7.877, 4.982, 0.0], [0.0, 0.0, 26.391]], "atoms": "C 0.00 0.00 0.00; Mo -1.57 -1.54 0.02; Mo -1.22 1.36 1.24; Mo 1.58 -1.54 -0.02; Mo 1.23 1.36 -1.23; Mo -0.25 -0.69 -2.18; Mo 0.26 -0.69 2.18; Mo -1.86 1.30 -1.19; Mo 1.87 1.31 1.20; Mo 0.01 3.47 0.00; Mo -2.88 -0.67 2.15; Mo 2.89 -0.68 -2.15; Mo -0.37 -3.64 -1.20; Mo 0.38 -3.64 1.21; Mo -0.29 2.35 -3.14; Mo 0.29 2.36 3.14; Mo -3.41 -0.67 -2.10; Mo 3.42 -0.67 2.10; Mo -1.28 -2.64 3.12; Mo 1.29 -2.64 -3.11; Mo 1.30 0.34 -4.14; Mo -1.29 0.35 4.14; Mo -1.87 -2.65 -3.11; Mo 1.88 -2.64 3.12; Mo -1.86 0.33 -4.13; Mo 1.87 0.34 4.13; Mo -4.34 1.33 1.21; Mo 4.35 1.33 -1.20; Mo 2.87 2.36 -3.14; Mo -2.86 2.36 3.14; Mo -4.73 -1.63 0.00; Mo 4.74 -1.63 0.00; Mo -3.43 2.34 -3.11; Mo 3.44 2.34 3.12; Mo -5.07 1.32 -1.21; Mo -0.29 -1.65 -5.11; Mo 0.30 -1.65 5.12; Mo 5.08 1.32 1.21; Mo -4.44 0.34 4.14; Mo 4.45 0.33 -4.13; Mo 2.86 -1.65 -5.11; Mo -2.85 -1.65 5.12; Mo -0.29 -4.64 -4.12; Mo 0.29 -4.64 4.13; Mo 1.29 3.34 -5.11; Mo -1.28 3.34 5.12; Mo -0.30 1.34 -6.10; Mo 0.30 1.35 6.11; Mo -3.44 -1.65 -5.10; Mo -1.87 3.33 -5.11; Mo 3.45 -1.64 5.11; Mo 1.88 3.34 5.11; Mo -6.02 -0.67 2.11; Mo 6.03 -0.67 -2.10; Mo -5.01 0.34 -4.13; Mo 5.01 0.34 4.13; Mo 2.86 1.34 -6.11; Mo -2.85 1.35 6.11; Mo -6.57 -0.66 -2.12; Mo 6.58 -0.66 2.13; Mo -3.45 1.34 -6.10; Mo 3.45 1.35 6.11; Mo 1.28 -3.64 -6.10; Mo -1.27 -3.64 6.10; Mo 1.27 -0.66 -7.11; Mo -1.27 -0.65 7.12; Mo -1.87 -3.64 -6.10; Mo 1.88 -3.64 6.11; Mo -1.88 -0.65 -7.11; Mo 1.88 -0.65 7.11; Mo -0.30 4.33 -7.11; Mo 0.31 4.33 7.11; Mo 4.42 -0.66 -7.11; Mo -4.42 -0.66 7.11; Mo 1.27 2.34 -8.10; Mo -0.30 -2.65 -8.10; Mo -1.26 2.34 8.11; Mo 0.31 -2.65 8.11; Mo -1.88 2.34 -8.10; Mo 1.89 2.34 8.11; Mo -5.03 -0.65 -7.11; Mo 5.03 -0.65 7.11; Mo 2.85 -2.65 -8.10; Mo -2.84 -2.65 8.10; Mo -0.31 0.35 -9.08; Mo 0.32 0.35 9.09; Mo -3.45 -2.65 -8.10; Mo 3.46 -2.64 8.10; Mo 2.84 0.35 -9.08; Mo -2.84 0.35 9.09; Mo -3.46 0.35 -9.08; Mo 3.47 0.35 9.09; Mo 1.25 -1.66 -10.09; Mo -1.25 -1.66 10.09; Mo -1.90 -1.66 -10.09; Mo 1.90 -1.66 10.09; Mo -0.32 3.32 -10.09; Mo 0.33 3.33 10.09; Mo 5.99 0.35 -9.08; Mo -5.99 0.35 9.09; Mo 4.40 -1.66 -10.09; Mo -4.40 -1.66 10.09; Mo -6.61 0.35 -9.08; Mo 1.27 1.35 -11.09; Mo -1.26 1.35 11.09; Mo 6.62 0.35 9.09; Mo -1.88 1.35 -11.08; Mo 1.89 1.35 11.09; Mo -5.05 -1.66 -10.09; Mo 5.05 -1.66 10.09; Mo -0.31 -3.63 -11.08; Mo 0.31 -3.63 11.09; Mo 4.42 1.36 -11.08; Mo -4.41 1.35 11.09; Mo -0.42 -0.64 -12.00; Mo 0.43 -0.64 12.00; Mo -5.03 1.35 -11.08; Mo 5.04 1.35 11.09; Mo 2.73 -0.64 -12.00; Mo -2.73 -0.64 12.00; Mo -3.57 -0.64 -12.00; Mo 3.58 -0.64 12.00; Mo 5.88 -0.64 -12.00; Mo -5.88 -0.64 12.00; Mo 0.00 2.30 -13.19; Mo -1.57 -2.68 -13.19; Mo 1.58 -2.68 -13.19; Mo -3.15 2.30 -13.19; Mo 3.15 2.30 -13.19; Mo -6.72 -0.64 -12.00; Mo 6.73 -0.64 12.00"}, "run_times": ["relaxations with the learned potential PET-MAD, which propose the guest's sites, 3 runs (128 to 130 atoms): 76 to 310 s each on 16 vCPUs (AMD EPYC).", "r²SCAN relaxation, 23 runs (128 to 131 atoms): 161 to 666 s each on 8 vCPUs (AMD EPYC).", "r²SCAN single point, with a search for lower electronic states, in the DFT code, 10 runs (128 to 131 atoms): 340 to 729 s each on 16 vCPUs (AMD EPYC).", "r²SCAN single point, with a search for lower electronic states, in the DFT code, 3 runs (129 to 131 atoms): 35 to 69 s each on one H200.", "r²SCAN single point, with a search for lower electronic states, in the DFT code (128 atoms): 37 s on one H100.", "PBEsol stresses of the perfect crystal, for its lattice, in the DFT code (1 atoms): 5 s on 16 vCPUs (AMD EPYC).", "PBEsol single point, with a search for lower electronic states, in the DFT code (129 atoms): 225 s on 16 vCPUs (AMD EPYC).", "PBEsol single point, with a search for lower electronic states, in the DFT code, 5 runs (128 to 131 atoms): 23 to 34 s each on one H200.", "RPBE stresses of the perfect crystal, for its lattice, in the DFT code (1 atoms): 4 s on 16 vCPUs (AMD EPYC).", "RPBE single point, with a search for lower electronic states, in the DFT code (129 atoms): 192 s on 16 vCPUs (AMD EPYC).", "RPBE single point, with a search for lower electronic states, in the DFT code, 5 runs (128 to 131 atoms): 22 to 37 s each on one H200.", "r²SCAN relaxation, 6 runs (130 to 131 atoms): 18 to 24 s each on one H200."]}